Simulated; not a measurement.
{"material": "Pm-3m YbHg(100) on Pca2₁ ZrO₂(100)", "family": "metals on semiconductors and insulators", "design": {"substrate": "ZrO2 Pca2_1", "film": "YbHg", "fit": 1}, "method": "One abrupt interface between two stoichiometric slabs in vacuum, at 0 K, with the film strained to the substrate. Indices are on the axes of each space group's standard setting. Each crystal was relaxed beforehand in r²SCAN+rVV10 in VASP. The learned potential PET-MAD ranked its faces and endings, and with D3 chose the arrangement, and but for magnetic metals and some other magnets set the film's thinning and inner displacements and each slab's far face, which DFT holds as they are. r²SCAN+rVV10 in our DFT code (PAW, 480 eV, dipole correction) relaxed up to 6 Å on each side of the interface, and the same atoms of each slab alone, for up to three pairs of endings. The values are those of the pair with the highest work of separation less the cost of its two cuts, which is the potential's less what the bare slabs gain in DFT. Band edges are those of the unstrained bulk crystals in HSE06, plus any spin–orbit shift from r²SCAN in VASP, lined up by the atoms' potentials in each slab's middle, and followed to the interface along any field there.", "check_against_measurements": {"summary": "The barriers were compared with published measurements on 249 pairs, whatever face was measured and with a pair's two barriers related by its measured gap, and were 0.45 eV off for electrons and 0.53 for holes (root mean square), with the largest misses on wide gaps. Their differences between two substrates under one metal beat predicting none, though for electrons only narrowly without the gaps of over 5 eV, but those between two metals on one substrate didn't: they were 0.44 eV off against 0.38, though 70% of those measured at 0.2 eV or more had the right sign. The works were compared with those of 62 pairs, mostly from liquid drops on ceramics or glass and then raised by 28% (the median by which the solid metals' calculated surface energies exceed their liquids' measured surface tensions), and were 0.76 J/m² too high on average, most of all on nitrides, SiC and diamond, and their differences were worse than predicting none (1.04 against 0.54 J/m²). The dipole is unchecked. Where two metals' barriers were calculated to differ by 0.65 eV or more, the measured difference was typically a third of that, so a ranking of metals is the calculation's, and may not hold in real contacts. The 25 electron barriers that were calculated at 0.6 eV or less, with 1.5 eV or more for holes, were 0.5 eV too low on average. About a fifth of the library was added after this comparison: most of its magnets, ordered alloys and semimetals, every crystal of over 24 atoms, and those with Pr, Nd or a noble gas. Eleven electron barriers with those metals, seven of them Cr's, were then 0.77 eV off, or 0.43 without Cr on BN, which was 2.2 eV too low. Three more were stopped unfinished.", "properties": {"electron barrier": {"bar": "missed, with an error in a change of substrate of 0.63 eV, against a bar of 0.40 and 1.31 for predicting no change", "least_change_taken_as_resolved": "0.65 eV"}, "hole barrier": {"bar": "missed, with an error in a change of substrate of 0.80 eV, against a bar of 0.40 and 1.71 for predicting no change", "least_change_taken_as_resolved": "0.8 eV"}}, "failed": {"a barrier's change between two metals on one substrate": "an error of 0.44 eV, against a bar of 0.40 and 0.38 for predicting no change", "work of separation": "an error in a change of 1.04 J/m², against a bar of 0.45 and 0.54 for predicting no change"}}, "warnings": ["Nothing tests how far the two crystals would react in time, or whether this interface could be grown. Other faces, endings or oxygen contents can give very different values."], "caution": "Some of these results are doubtful; see the notes after them.", "substrate": {"formula": "ZrO2", "space_group": "Pca2_1", "lattice_lengths_A": [5.272, 5.064, 5.085], "face": "(100)", "cells_in_the_ending": 1, "outer_planes_before_relaxing": "O, O at 0.5 Å, Zr at 1.1 Å, Zr at 1.4 Å (the cut goes through a plane of O₂, and leaves it partly filled, with O)", "on_the_relaxed_bare_face": "each element's outermost atom lies at a depth of 0.0 Å for O and 0.9 Å for Zr", "hse06_gap_eV": 5.5, "r2scan_rvv10_gap_without_spin_orbit_coupling_eV": 4.39, "spin_orbit_coupling_included": true, "bare_ionisation_energy_eV": 8.54, "bare_electron_affinity_eV": 3.04}, "film": {"formula": "YbHg", "space_group": "Pm-3m", "lattice_lengths_A": [3.637, 3.637, 3.637], "face": "(100)", "cells_in_the_ending": 1, "outer_planes_before_relaxing": "Yb, Hg at 1.8 Å", "on_the_relaxed_bare_face": "each element's outermost atom lies at a depth of 0.0 Å for Yb and 1.8 Å for Hg", "note": "The lattice lengths are the unstrained crystal's, and the bare levels the strained film's.", "bare_work_function_eV": 3.28}, "fit": "2 cells of YbHg(100) on 1 of ZrO₂(100), with [01-1] along [010], in 25.8 Å² and 58 atoms; the film is strained by −1.1% and −1.6% in the plane and +1.9% along its normal", "values": {"electron_barrier_eV": 0.94, "hole_barrier_eV": 4.56, "work_of_separation_J_per_m2": 2.44, "shortest_distance_across_A": 2.25, "interface_dipole_eV": -0.7}, "standard_errors": {}, "definitions": {"electron_barrier_eV": "The substrate's conduction edge less the Fermi level.", "hole_barrier_eV": "The Fermi level less the substrate's valence edge.", "work_of_separation_J_per_m2": "The energy to part the interface into two relaxed slabs, with the film still strained.", "shortest_distance_across_A": "The shortest distance between an atom of the substrate and one of the film.", "interface_dipole_eV": "How far joining raises the film's levels against the substrate's, from where a common vacuum level puts them."}, "search": ["the learned potential PET-MAD, with D3's dispersion, relaxed 32 placings of 2 pairs of endings, and has a work of separation of 2.30 J/m² for this one", "ZrO₂ ends, before relaxing and in one cell of its face, in O, O at 0.5 Å, Zr at 1.1 Å, Zr at 1.4 Å (the cut goes through a plane of O₂, and leaves it partly filled, with O)", "YbHg ends, before relaxing and in one cell of its face, in Yb, Hg at 1.8 Å", "the potential has no spin, and was given Ca in place of Yb"], "other_endings": [], "bonding": "shortest distance across 2.25 Å (Yb–O, the film's atom first); contacts within 1.17 times their covalent radii and 0.7 Å of both atoms' shortest: Yb–O 15.5 per nm² at 2.25–2.37 Å", "structure": {"cell_A": [[5.064, 0.0, 0.0], [0.0, 5.085, 0.0], [0.0, 0.0, 46.08]], "symbols": "O O Zr Zr O O O O Zr Zr O O O O Zr Zr O O O O Zr Zr O O O O Zr Zr O O O O Zr Zr O O O O Zr Zr O O Hg Yb Hg Yb Hg Yb Hg Yb Hg Yb Hg Yb Hg Yb Hg Yb", "substrate_atoms": 42, "positions_from_the_learned_potential_A": [[0.03, 3.84, 6.54], [2.51, 1.14, 6.72], [1.22, 2.55, 7.49], [3.83, 5.04, 7.65], [2.74, 3.48, 8.34], [0.1, 1.27, 8.6], [0.11, 3.8, 9.14], [2.77, 0.86, 9.47], [3.85, 2.54, 10.09], [1.19, 5.06, 10.37], [2.21, 3.31, 10.97], [4.89, 1.26, 11.39], [4.88, 3.8, 11.71], [2.17, 0.71, 12.18], [1.18, 2.55, 12.72], [3.88, 0.01, 13.04], [2.89, 3.25, 13.58], [0.19, 1.27, 14.1], [0.19, 3.81, 14.29], [2.89, 0.71, 14.82], [3.88, 2.55, 15.35], [1.18, 0.01, 15.68], [2.17, 3.25, 16.21], [4.87, 1.27, 16.74], [4.87, 3.81, 16.92], [2.17, 0.71, 17.45], [1.18, 2.55, 17.99], [3.88, 0.01, 18.31], [2.89, 3.25, 18.85], [0.16, 1.27, 19.38], [0.21, 3.81, 19.6], [2.84, 0.76, 20.12], [3.86, 2.55, 20.6], [1.17, 5.08, 20.93], [2.28, 3.39, 21.65], [4.87, 1.23, 21.93], [4.89, 3.76, 22.19], [2.16, 0.83, 22.87], [1.08, 2.5, 23.3], [3.8, 4.94, 23.42], [2.47, 3.58, 24.41], [4.91, 1.19, 24.52], [3.71, 4.98, 39.54], [3.71, 2.44, 37.62], [3.71, 4.99, 35.7], [3.71, 2.44, 33.75], [3.71, 4.99, 31.89], [3.72, 2.45, 29.94], [3.69, 5.01, 27.97], [3.75, 2.5, 26.01], [1.18, 2.44, 39.54], [1.18, 4.99, 37.62], [1.18, 2.45, 35.7], [1.18, 4.99, 33.75], [1.18, 2.44, 31.89], [1.17, 4.98, 29.92], [1.2, 2.42, 27.99], [1.16, 4.93, 25.92]], "relaxed_positions_A": [[0.03, 3.84, 6.54], [2.51, 1.14, 6.72], [1.22, 2.55, 7.49], [3.83, 5.04, 7.65], [2.74, 3.48, 8.34], [0.1, 1.27, 8.6], [0.11, 3.8, 9.14], [2.77, 0.86, 9.47], [3.85, 2.54, 10.09], [1.19, 5.06, 10.37], [2.21, 3.31, 10.97], [4.89, 1.26, 11.39], [4.88, 3.8, 11.71], [2.17, 0.71, 12.18], [1.18, 2.55, 12.72], [3.88, 0.01, 13.04], [2.89, 3.25, 13.58], [0.19, 1.27, 14.1], [0.19, 3.81, 14.29], [2.89, 0.71, 14.82], [3.88, 2.55, 15.35], [1.18, 0.01, 15.68], [2.17, 3.25, 16.21], [4.87, 1.27, 16.74], [4.87, 3.81, 16.92], [2.17, 0.71, 17.45], [1.18, 2.55, 17.99], [3.88, 0.01, 18.31], [2.89, 3.25, 18.85], [0.18, 1.27, 19.35], [0.21, 3.82, 19.58], [2.86, 0.72, 20.1], [3.88, 2.54, 20.61], [1.19, 5.08, 20.98], [2.24, 3.31, 21.58], [4.86, 1.24, 21.93], [4.87, 3.77, 22.2], [2.11, 0.72, 22.87], [1.09, 2.52, 23.3], [3.86, 4.97, 23.5], [2.51, 3.53, 24.41], [5.02, 1.22, 24.55], [3.77, 4.97, 39.22], [3.77, 2.43, 37.3], [3.77, 4.98, 35.38], [3.77, 2.43, 33.42], [3.77, 4.98, 31.57], [3.78, 2.45, 29.69], [3.73, 5.03, 27.77], [3.82, 2.51, 25.94], [1.23, 2.43, 39.22], [1.23, 4.97, 37.3], [1.23, 2.43, 35.38], [1.23, 4.98, 33.42], [1.23, 2.43, 31.57], [1.22, 4.96, 29.67], [1.27, 2.39, 27.83], [1.21, 4.9, 25.85]], "largest_force_eV_per_A": 0.027}, "notes_on_the_results": {"known_limit": "Against measurements of liquid metals on crystals with a gap, this method's works of separation did worse than predicting no change. They are those of ideal, clean faces, and can be many times the measured ones, above all on diamond, SiC and nitrides. ", "warnings": ["ZrO₂'s bare levels, and so the dipole, are those of its partly filled plane, and may be far from a real surface's. So may the line-up, where the crystals hardly bond."]}, "run_times": ["structure search with the learned potential PET-MAD and D3 (58 atoms): 136 s on 16 vCPUs (AMD EPYC).", "r²SCAN+rVV10 potentials and edges of a bulk crystal in our DFT code (12 atoms): 8 s on 16 vCPUs (Intel Xeon).", "HSE06 band edges of a bulk crystal in our DFT code (12 atoms): 8 s on 16 vCPUs (AMD EPYC).", "r²SCAN+rVV10 relaxation of a slab in our DFT code, 2 runs (16 to 58 atoms): 132 to 1,308 s each on 16 vCPUs (Intel Xeon).", "r²SCAN+rVV10 single point of a slab in our DFT code, 2 runs (16 to 58 atoms): 69 to 400 s each on 16 vCPUs (Intel Xeon).", "r²SCAN+rVV10 relaxation of a slab in our DFT code (42 atoms): 48 s on 16 vCPUs (Intel Xeon).", "r²SCAN+rVV10 single point of a slab in our DFT code (42 atoms): 34 s on 16 vCPUs (Intel Xeon)."]}